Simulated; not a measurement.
{"formula": "Ti2TaSe6", "space_group": "P-31m", "property": "plasma frequency and Fermi velocity", "method": {"name": "r²SCAN+rVV10", "program": "The DFT code and BoltzTraP2 26.3.1", "known_error": "In our tests on 28 metals, its plasma frequencies missed the measured ones by 13% in the median and were mostly too high, most of all in the magnets Fe and FeSn, at 1.7 and 2.6 times the measured."}, "notes": ["BoltzTraP2 interpolated the bands from 349 irreducible k-points. The sums over the Fermi surface are at 300 K, without spin–orbit coupling. The plasma frequency is Drude's, unscreened. All electrons are taken to have one mean free path λ, which isn't calculated. Correlations that make electrons heavier are left out."], "caution": "The crystal's structure or ground state is in some doubt; see the notes after the results.", "structure": {"cell": {"a": 6.11, "c": 6.159}, "sites": [["Ti", "2c", "1/3", "2/3", 0], ["Ta", "1a", 0, 0, 0], ["Se", "6k", 0.3353, 0, 0.2532]], "relaxed_in": "r²SCAN+rVV10", "starting_structure": "a guess, made by putting other elements into another crystal's structure, and relaxing or resizing it with learned potentials"}, "values": {"plasma_frequency_eV": 2.86, "rms_fermi_velocity_1e5_m_per_s": 4.13, "resistivity_times_mean_free_path_1e-16_ohm_m2": 25.8, "lowest_plasma_frequency_eV": 1.08, "highest_plasma_frequency_eV": 3.42, "resistivity_times_mean_free_path_along_best_axis_1e-16_ohm_m2": 18.2, "resistivity_times_mean_free_path_along_worst_axis_1e-16_ohm_m2": 161}, "ground_state": {"method": "r²SCAN+rVV10", "program": "dft", "energy_above_hull_meV_per_atom": 0, "magnetic_order": "none"}, "notes_on_the_results": {"notes": ["The plasma frequency is 3.42 eV in the ab plane and 1.08 along c, with a root mean square of 2.86. On their own k-mesh, these sums have 0.41 states per eV and atom at the Fermi level.", "The resistivity times λ is 18.2 × 10⁻¹⁶ Ω m² in the ab plane and 161 along c, with a harmonic mean of 25.8.", "The remaining notes are on the crystal's structure and ground state.", "Learned potentials relaxed some other structures of this formula and put them higher, and DFT didn't calculate them, so one may still be lower."]}, "run_times": {"this_property": ["r²SCAN+rVV10 single point with band energies, 5 runs (9 atoms, 7×7×7 k-mesh): from 10 s (bands at 138 k-points) to 20 s (bands at 320 k-points) on 16 vCPUs, summing to 78 s.", "BoltzTraP2, band interpolation and Boltzmann transport, 3 runs (9 atoms, 5 bands): from 3 s (65 irreducible k-points) to 3 s (349 irreducible k-points) on 4 vCPUs, summing to 9 s.", "Together these used 21 vCPU-minutes."]}}